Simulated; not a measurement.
{"formula": "K3Ru2O6", "space_group": "R3", "property": "Bader charges", "method": {"name": "r²SCAN, with Bader's analysis of the density", "program": "our DFT code", "known_error": "In our tests on over 100 crystals, our DFT code's and VASP's mean charges of an element differed by 0.01 e in the median, and by about 0.3 e at most, in perchlorates, where our DFT code's match a calculation with all the electrons."}, "notes": ["Sites are numbered by element in the order of the structure's list, and are given only where an element's atoms differ by 0.05 e or more.", "A Bader charge is not an oxidation state: in a salt it's usually smaller, and in an alloy it also counts how the atoms share the space.", "Our own script averages the atoms' charges, and gives any maximum of the density on a bond between two like atoms of a non-metal or metalloid to those atoms.", "The remaining notes are on the crystal's structure and ground state.", "r²SCAN can choose the wrong magnetic order, or give one to a crystal that really has none."], "caution": "The crystal's structure or ground state is in some doubt; see the notes after the results.", "values": {"mean_charges_e": {"K": 0.86, "Ru": 1.83, "O": -1.04}, "charges_of_unlike_sites_e": {"Ru1": 1.92, "Ru2": 1.73, "Ru3": 1.76, "Ru4": 1.9}, "mean_basin_volumes_Å3": {"K": 19.9, "Ru": 10.7, "O": 15.4}}, "structure": {"cell": {"a": 10.832, "c": 10.332}, "sites": [["K", "9b", 0.0246, 0.3963, 0.0034], ["K", "9b", 0.0652, 0.7048, 0.6667], ["Ru", "3a", 0, 0, 0.1696], ["Ru", "3a", 0, 0, 0.4084], ["Ru", "3a", 0, 0, 0.669], ["Ru", "3a", 0, 0, 0.9067], ["O", "9b", 0.0211, 0.1437, 0.0385], ["O", "9b", 0.0303, 0.1459, 0.5388], ["O", "9b", 0.1539, 0.1304, 0.2834], ["O", "9b", 0.158, 0.1215, 0.7925]], "relaxed_in": "r²SCAN", "starting_structure": "a guess, made by putting other elements into another crystal's structure, and relaxing or resizing it with learned potentials"}, "ground_state": {"method": "r²SCAN", "program": "our DFT code", "energy_above_hull_meV_per_atom": 0, "magnetic_order": "antiferromagnetic"}, "notes_on_the_results": {"notes": ["The remaining notes are on the crystal's structure and ground state.", "Without a U, the gap in r²SCAN of a compound with moments on an open d shell can be several times too narrow.", "The ground state leaves out spin–orbit coupling, which is strong on Ru, and can change or remove the moments, and with them the order and any gap."]}, "run_times": {"this_property": ["Our DFT code, r²SCAN single point with Bader charges (44 atoms, 64 k-points, spin-polarised): 2.5 min on 16 vCPUs (AMD EPYC)."]}}